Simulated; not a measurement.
{"formula": "RaAl2O4", "space_group": "P6_322", "property": "orbital make-up of the electronic states", "method": {"name": "r²SCAN, with Löwdin's projections of the states", "program": "our DFT code", "known_error": "In our tests on 61 crystals, our DFT code and VASP agreed within 0.05 eV on a centre and 1 point on a share nine times in ten, but another choice of orbitals often changes a share by 10 to 60% of itself, and typically moves a centre by 0.1 eV, or by 0.3 for an early metal's d and 0.7 for a metal's p."}, "notes": ["Our DFT code projects the states on free atoms' orbitals, made orthogonal by Löwdin's method, and our own script averages over energy, so counts and shares are approximate.", "A shell's centre is the mean energy of the middle 80% of its filled states, over all its element's atoms, and its marks are the means around their 10% and 90% points. Its count includes its share of the bonds, so a formally empty shell has one too.", "What a shell has below the lowest energy that is counted, as in the 2s bands of N, O and F, is left out, so its count can be short.", "Energies are from the valence-band top, and states are counted down to −12 eV. A shell may have gaps between its marks, so its centre is a mean and needn't be a level. Weight in a distant band can pull a mark far out, and the centre too.", "The shares of the highest filled and the lowest empty state are means over any states that are degenerate with them. Those within 0.3 eV can differ, since a flatter band nearby can outweigh that state.", "The empty d shell of Ra is projected on for the shares, and not for the counts.", "The d shell of Ra is wide enough to take in part of the neighbours' states, so its weight in the filled states can be too high.", "The values leave out spin–orbit coupling.", "The remaining notes are on the crystal's structure and ground state.", "Nearly all the compounds of Ra from which the hull is built are copies of like elements' compounds, so a missing competing phase is likelier than usual.", "The gap in r²SCAN is typically 20 to 30% too narrow, by our tests."], "caution": "Some of these results are doubtful; see the notes after them.", "structure": {"cell": {"a": 5.274, "c": 8.982}, "sites": [["Ra", "2b", 0, 0, 0.25], ["Al", "4f", "1/3", "2/3", 0.055], ["O", "2c", "1/3", "2/3", 0.25], ["O", "6g", 0.3643, 0, 0]], "relaxed_in": "r²SCAN", "starting_structure": "a guess, made by putting other elements into another crystal's structure, with its cell estimated from like compounds, by learned potentials and a fit to DFT's volumes"}, "values": {"filled_shells": {"Al 3p": {"electrons_per_atom": 0.7, "centre_eV": -2.9, "lower_mark_eV": -6.0, "upper_mark_eV": -1.3}, "O 2p": {"electrons_per_atom": 5.3, "centre_eV": -1.83, "lower_mark_eV": -4.2, "upper_mark_eV": -0.4}}, "shares_within_0.3_eV_of_the_valence_band_top_percent": {"O 2p": 96, "Ra 6d": 2, "Al 3p": 1, "the rest": 2}, "shares_within_0.3_eV_of_the_conduction_band_bottom_percent": {"Ra 6d": 9, "O 2p": 4, "Al 3p": 3, "the rest": 84}, "shares_of_the_highest_filled_state_percent": {"O 2p": 97, "Ra 6d": 1, "the rest": 2}, "shares_of_the_lowest_empty_state_percent": {"Ra 6d": 8, "Al 3p": 2, "O 2p": 1, "the rest": 88}}, "ground_state": {"method": "r²SCAN", "program": "our DFT code", "energy_above_hull_meV_per_atom": 0, "magnetic_order": "none"}, "notes_on_the_results": {"notes": ["The rest of the states lies in shells that aren't named, such as most elements' outer s, or in no orbital, as between the atoms. At the conduction-band bottom it is so large that the named shells are a poor description. Most metals' empty p shells aren't projected on, so their neighbours' counts and shares take in part of that weight.", "The remaining notes are on the crystal's structure and ground state.", "The crystal's relaxation began in space group P2_1 with 28 atoms in the primitive cell, and ended within 0.03 Å of the higher symmetry of space group P6_322."]}, "run_times": {"this_property": ["Our DFT code, r²SCAN single point with density of states, 2 runs (14 atoms, 108 k-points, 1,008-point k-mesh for the density of states): 15 to 18 s each on 16 vCPUs (Intel Xeon).", "Of these, the runs added for the analysis of the shells (methods run: r²SCAN) used 4.8 vCPU-minutes.", "Of these, the runs added for the analysis of the band edges (methods run: r²SCAN) used 4.0 vCPU-minutes.", "A calculation may also rest on runs that weren't added for it."]}}